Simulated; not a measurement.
{"film": "amorphous In–Zn oxide (In:Zn = 1:2)", "defect": "an oxygen vacancy", "series": "Oxygen vacancies in amorphous In–Zn oxide (In:Zn = 1:2), from site to site", "method": "Plane-wave PAW DFT in our DFT code, at the one k-point (¼, ¼, ¼) and at the film's own fixed lattice. r²SCAN found the structures, with the middle of a smooth cutoff at 330 eV in the searches and then at 540 eV. HSE06, DD-PBE0 and HISS are single points at those structures, at 510 eV. DD-PBE0 has 1/ε∞ = 0.249 of exact exchange, by the film's calculated ε∞, and HISS is a double range-separated hybrid. An even number of electrons was relaxed without spin, and then tested for a lower magnetic state in r²SCAN, but in the hybrids only at saddles with a narrow gap. \"HSE06, relaxed\" is no single point, but has each structure converged again in HSE06. At each charge DFT relaxed starting structures about the site, and for a full shell that stayed there a learned potential proposed more. The lowest form at the site was taken, which needn't be the lowest in the cell. Where hops were searched, it then settled, step by step, into any lower minimum that it reaches with its electrons kept, either over less than 0.2 eV or, if that minimum is no hop away, by a way no higher than its lowest hop. Values are for the settled form unless they say otherwise. A vacancy lies at that O site of the perfect film which is left over when all O are matched to those by the least movement, so it can move while trapped electrons stay on some of the same metals. An ionised one often settles at another site, and its main level then includes that move. Annealing, which wasn't done, would let an ionised one find lower sites and the glass close up further about it, and so raise its levels. A hop moves an O or H by over 1.5 Å to another site, or changes what an H is bonded to. It keeps any trapped electrons at every minimum and saddle on its way, and in r²SCAN has a barrier back of at least 0.15 eV. Its barrier is r²SCAN's highest saddle over the start, with no zero-point energy or correction for images. Where it has several, those within 0.1 eV of that one were tested too, and some lower ones, as where its prefactor is large. Its rate adds the waiting time over any of them that lengthens the wait by a quarter or more in some method. An untested one may still be the slowest. A rate is along that one way, and counts no time in any minimum but the start. A hop's end may fall further. A single hop may be undone, so these aren't the activation energies of diffusion. Climbing-image nudged elastic bands (NEBs) ran towards the likeliest neighbouring minima. A saddle was sought at each hump, and any that converged was relaxed down both sides, until saddles, or NEBs with no hump, joined the two ends, or a few rounds had run. The lowest hops found are given, with each sort of end in turn. Rates are from harmonic transition-state theory with quantum modes and no thermal expansion, times Skodje and Truhlar's tunnelling factor for a parabolic barrier. A prefactor is one saddle's rate divided by exp(−barrier/kT), so it includes the zero-point energy, which the barrier leaves out. Every method's rate has r²SCAN's prefactor, in which any other mode within 15 cm⁻¹ of zero counts as 15. The modes are the whole cell's, at the lower cutoff. Structures and charges are r²SCAN's. In, Ga and Zn count as bonded to O within 2.65, 2.35 and 2.5 Å, and to H within 2.45, 2.2 and 2.25. A bond to O is broken or made if it passes that by 0.15 Å on both sides. Coordinates are in Å from the O, the vacant site, the H or the middle of two H.", "film's_making": "The film is modelled by 7 cubic, periodic and stoichiometric cells of 156 atoms, with no surface and no hydrogen of their own. A learned potential cooled each from a melt, at 10 K/ps from 1,900 to 700 K, at no pressure. 1 more of this film's cells was dropped for beginning to crystallise. r²SCAN relaxed the cells to zero pressure, though a cube keeps a shear stress of about 1 GPa, and aged them: it put a vacancy (neutral, and +2) or a proton at each O, or a hydride beside each metal atom, relaxed, undid that and relaxed again, and kept any form that was over 0.04 eV lower with no O–O or metal–metal bond. A wider search can still find lower ones. A sputtered or ALD film isn't made so, and its structure may differ.", "known_errors": "At 34 sites r²SCAN's search was repeated with twice the effort and another seed. Of their 50 lowest barriers, 37 stayed within 0.05 eV. The rest moved by a median of 24%, and three several-fold, mostly as the defect began in another form. At the full cutoff and with opposite finite differences, 12 hops' r²SCAN prefactors moved by 0.08 of a decade (root mean square; 20%), but the harmonic approximation itself wasn't tested. Converged again in cells eight times as large, in r²SCAN at the lower cutoff, 61 barriers moved by 0.10 eV (root mean square; 12% of their mean), and most where the defect rearranges the film widely. Nine more had saddles whose filled level lay over r²SCAN's conduction edge or within 0.3 eV of it, and at least four of those ionised. Even with their electrons kept at the defect, the nine fell by 25% on average (17% in HSE06 at those structures), and two by over 75%. At the same structures, 31 r²SCAN barriers differed in VASP by 0.05 eV (root mean square; 6%). Against the RPA at the same structures, 36 barriers of defects with H were on average 12% lower in r²SCAN, and 7 to 8% in HSE06 and DD-PBE0, while HISS's scattered by 12%. For 24 of bare vacancies, the root mean square difference was 5% in HSE06 and DD-PBE0, 10% in r²SCAN and 14% in HISS. ", "lab_check": "We found no measured barrier or rate that is known to be this defect's, so these values are unchecked. Models of films' anneals and transistors' drift that were built on like calculations have missed their tests against measurements.", "cell": {"atoms": "In24 Zn48 O84", "side_Å": 12.44, "film's_density_g/cm³": 6.17}, "site": "cell 7, site 103 (In3Zn2), an O that was chosen at random, apart from its cell's others", "charges": [{"charge": "+2", "start": {"vacant_O_site_in_the_perfect_film,_which_isn't_the_chosen_one": {"its_metals_(and_how_many_O_each_has)": "Zn at 1.92 Å (4 O), Zn at 1.96 Å (4 O), In at 2.05 Å (5 O), In at 2.40 Å (6 O)", "Bader_charge_e": -1.28, "electron's_potential_energy_over_the_mean_at_O_eV": 0.24}}, "search": "20 relaxations at neighbouring places, 38 NEBs and 26 saddles", "hops": [{"hop": "the vacancy moves", "saddles_on_the_way": 3, "at_the_highest": "a rearrangement on the way", "film's_change": {"furthest_move": "O by 2.21 Å", "move_over_0.5_Å": "6 O and 2 Zn", "bonds_broken": "3 In–O and 5 Zn–O", "bonds_made": "3 In–O and 8 Zn–O"}, "saddle": {"its_unstable_mode_moves_most": "Zn", "moving_O's_metals": "Zn at 1.84 Å (4 O), In at 2.12 Å (5 O), In at 2.18 Å (5 O)", "atoms_within_3.5_Å_of_the_moving_O_xyz": "O 0.00 0.00 0.00; Zn -0.08 -0.84 -1.63; In 1.86 -0.59 0.81; In -0.85 2.00 0.15; O -0.10 1.80 2.02; Zn -2.38 -1.34 0.55; Zn -0.52 0.06 2.78; O 0.72 -1.41 2.39; O 0.30 2.68 -1.43; O -2.63 1.64 -0.89; O 3.00 -0.63 -1.14; O 0.89 0.11 -3.15; O -2.34 -0.58 2.27; Zn 2.08 2.43 -0.86; O 0.71 -2.74 -1.81; O -1.63 -2.97 -0.14; O -1.58 -1.29 -2.80", "imaginary_wavenumber_cm⁻¹": 67}, "end": {"metals_about_the_emptied_site": "In2Zn2"}, "end_over_the_start_eV": {"r²SCAN": 0.27, "HSE06": 0.08, "DD-PBE0": 0.08, "HISS": -0.16, "HSE06, relaxed": 0.08}, "barrier_eV": {"r²SCAN": 0.71, "HSE06": 0.56, "DD-PBE0": 0.56, "HISS": 0.36, "HSE06, relaxed": 0.56}, "barrier's_range_across_methods": {"eV": 0.35, "percent_of_their_mean": 64}, "zero-point_change_eV": 0.08, "rates": {"100 °C": {"prefactor_THz": 0.14, "log10_of_the_rate_per_second": {"r²SCAN": 1.5, "HSE06": 3.6, "DD-PBE0": 3.6, "HISS": 6.3, "HSE06, relaxed": 3.6}, "range_in_decades": 4.8}, "250 °C": {"prefactor_THz": 0.21, "log10_of_the_rate_per_second": {"r²SCAN": 4.5, "HSE06": 5.9, "DD-PBE0": 5.9, "HISS": 7.9, "HSE06, relaxed": 5.9}, "range_in_decades": 3.4}, "400 °C": {"prefactor_THz": 0.25, "log10_of_the_rate_per_second": {"r²SCAN": 6.1, "HSE06": 7.2, "DD-PBE0": 7.2, "HISS": 8.7, "HSE06, relaxed": 7.2}, "range_in_decades": 2.6}}}, {"hop": "the vacancy moves", "saddles_on_the_way": 1, "film's_change": {"furthest_move": "O by 2.10 Å", "move_over_0.5_Å": "8 O and 2 Zn", "bonds_broken": "3 In–O and 7 Zn–O", "bonds_made": "2 In–O and 6 Zn–O"}, "saddle": {"its_unstable_mode_moves_most": "O", "moving_O's_metals": "Zn at 1.89 Å (4 O), Zn at 1.96 Å (5 O), In at 2.09 Å (5 O)", "atoms_within_3.5_Å_of_the_moving_O_xyz": "O 0.00 0.00 0.00; Zn 1.71 0.57 0.57; Zn -0.43 -1.83 -0.57; In -1.79 0.56 0.94; O -0.60 -0.25 2.58; O -2.30 -1.38 -0.06; O 2.01 -1.96 -0.32; O -0.25 -1.34 -2.48; In 0.86 -1.90 1.97; O 2.70 0.74 -1.09; Zn -0.54 0.59 -2.92; O 1.40 2.25 1.63; O -2.22 1.14 -1.94; In 2.11 -1.12 -2.28; O 2.36 -0.50 2.30; O 0.51 2.21 -2.51; Zn 0.64 1.18 3.18", "imaginary_wavenumber_cm⁻¹": 75}, "end": {"metals_about_the_emptied_site": "In2Zn2"}, "end_over_the_start_eV": {"r²SCAN": 0.53, "HSE06": 0.56, "DD-PBE0": 0.56, "HISS": 0.57}, "barrier_eV": {"r²SCAN": 0.79, "HSE06": 0.89, "DD-PBE0": 0.89, "HISS": 0.98, "HSE06, relaxed": 0.9}, "barrier's_range_across_methods": {"eV": 0.19, "percent_of_their_mean": 21}, "zero-point_change_eV": -0.02, "rates": {"100 °C": {"prefactor_THz": 26.0, "log10_of_the_rate_per_second": {"r²SCAN": 2.7, "HSE06": 1.3, "DD-PBE0": 1.3, "HISS": 0.1, "HSE06, relaxed": 1.2}, "range_in_decades": 2.5}, "250 °C": {"prefactor_THz": 25.0, "log10_of_the_rate_per_second": {"r²SCAN": 5.8, "HSE06": 4.8, "DD-PBE0": 4.8, "HISS": 3.9, "HSE06, relaxed": 4.7}, "range_in_decades": 1.8}, "400 °C": {"prefactor_THz": 25.0, "log10_of_the_rate_per_second": {"r²SCAN": 7.5, "HSE06": 6.7, "DD-PBE0": 6.7, "HISS": 6.0, "HSE06, relaxed": 6.7}, "range_in_decades": 1.4}}, "notes": ["At the end, relaxing in HSE06 led to another structure, with a move of 0.8 Å, so that has no value."]}, {"hop": "the vacancy moves", "saddles_on_the_way": 2, "film's_change": {"furthest_move": "O by 2.00 Å", "move_over_0.5_Å": "5 O", "bonds_broken": "6 In–O and 1 Zn–O", "bonds_made": "2 In–O and 4 Zn–O"}, "saddle": {"its_unstable_mode_moves_most": "O", "moving_O's_metals": "Zn at 1.85 Å (4 O), Zn at 1.92 Å (4 O), In at 1.97 Å (4 O)", "atoms_within_3.5_Å_of_the_moving_O_xyz": "O 0.00 0.00 0.00; Zn -1.08 -0.89 -1.21; Zn 0.80 1.71 -0.39; In 0.94 -0.98 1.43; O -1.27 1.41 2.04; O 2.35 0.87 -1.22; O -0.86 2.40 -1.18; O -2.77 0.03 -0.81; In -2.22 1.90 0.30; O -0.39 -0.25 -3.00; O 2.15 0.51 2.09; O -0.51 -1.77 2.64; O 1.67 -2.74 0.51; O -0.64 -2.80 -1.55; Zn -1.75 -0.23 2.91; Zn 0.44 2.26 2.52; In 1.82 -0.04 -2.97; Zn 1.26 -2.95 -1.40", "imaginary_wavenumber_cm⁻¹": 91}, "end": {"metals_about_the_emptied_site": "In3Zn"}, "end_over_the_start_eV": {"r²SCAN": 1.14, "HSE06": 1.03, "DD-PBE0": 1.04, "HISS": 0.99, "HSE06, relaxed": 1.04}, "barrier_eV": {"r²SCAN": 1.32, "HSE06": 1.21, "DD-PBE0": 1.21, "HISS": 1.1, "HSE06, relaxed": 1.21}, "barrier's_range_across_methods": {"eV": 0.22, "percent_of_their_mean": 19}, "zero-point_change_eV": 0.05, "rates": {"100 °C": {"prefactor_THz": 1.6, "log10_of_the_rate_per_second": {"r²SCAN": -5.7, "HSE06": -4.1, "DD-PBE0": -4.1, "HISS": -2.6, "HSE06, relaxed": -4.2}, "range_in_decades": 3.0}, "250 °C": {"prefactor_THz": 2.1, "log10_of_the_rate_per_second": {"r²SCAN": -0.4, "HSE06": 0.7, "DD-PBE0": 0.7, "HISS": 1.7, "HSE06, relaxed": 0.6}, "range_in_decades": 2.2}, "400 °C": {"prefactor_THz": 2.4, "log10_of_the_rate_per_second": {"r²SCAN": 2.5, "HSE06": 3.4, "DD-PBE0": 3.3, "HISS": 4.2, "HSE06, relaxed": 3.3}, "range_in_decades": 1.7}}}]}, {"charge": "0", "start": {"vacant_O_site_in_the_perfect_film": {"its_metals_(and_how_many_O_each_has)": "Zn at 1.95 Å (4 O), In at 2.15 Å (6 O), In at 2.23 Å (6 O), Zn at 2.46 Å (5 O), In at 2.48 Å (6 O)", "Bader_charge_e": -1.3, "electron's_potential_energy_over_the_mean_at_O_eV": 0.1}, "trapped_electrons": {"of_the_highest_filled_level": "Zn with 3 O has 20% (and gains 0.51 e), In with 5 O has 15% (and gains 0.53 e)", "closest_of_those_metals": "Zn–In at 2.74 Å, against 3.44 in the perfect film"}}, "search": "13 relaxations at neighbouring places, 16 NEBs and 14 saddles", "ionising": "It can give electrons to the conduction band. In r²SCAN the lowest such way found has its top 0.20 eV over the start. That is only an upper bound, and has no rate, since the band lies well over its true edge at this k-point.", "hops": "None with a converged saddle and its electrons trapped all the way was found within about 3.5 eV, which doesn't show that there is none."}], "note_on_the_runs": "A run of rough relaxations has up to four, with the time of all and the steps of the longest.", "run_times": ["rough r²SCAN relaxations of a search, in our DFT code, 10 runs (155 atoms): 39 to 431 s each on 8 vCPUs (AMD EPYC).", "rough r²SCAN bands, with their saddles and descents, in our DFT code, 54 runs (155 atoms): 78 to 1,474 s each on 8 vCPUs (AMD EPYC).", "r²SCAN saddle search and single point, in our DFT code, 4 runs (155 atoms): 153 to 227 s each on 8 vCPUs (AMD EPYC).", "single points in HSE06, DD-PBE0, HISS, with the search for lower states, in our DFT code, 6 runs (155 atoms): 33 to 39 s each on one H200.", "HSE06 saddle search and single point, in our DFT code, 3 runs (155 atoms): 21 to 26 s each on one H200.", "r²SCAN relaxation and single point, in our DFT code, 3 runs (155 atoms): 122 to 220 s each on 8 vCPUs (AMD EPYC).", "HSE06 relaxation and single point, in our DFT code, 3 runs (155 atoms): 17 to 20 s each on one H200.", "the whole cell's rough r²SCAN force constants, by finite differences, in our DFT code, 4 runs (155 atoms): 133 to 167 s each on one H200.", "the whole cell's rough r²SCAN force constants, by finite differences, in our DFT code (155 atoms): 133 s on one H100.", "single points in r²SCAN, HSE06, DD-PBE0, HISS, with the search for lower states, in our DFT code, 2 runs (155 atoms): 36 to 37 s each on one H100."]}